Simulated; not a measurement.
{"property": "nucleation of a metal on a surface: a small cluster", "metal": "Fe", "atoms": 3, "substrate": "bare InP(110)", "series": ["Fe clusters on bare InP(110), by the number of atoms", "Clusters of 3 atoms on bare InP(110), by the metal", "Clusters of 3 Fe atoms, by the substrate"], "slab": "The slab was cut from the bulk crystal, with 5 atomic layers and a bare, relaxed back. The lowest 2 are held. Its cell has 60 atoms.", "method": "Plane-wave PAW DFT, with a dipole correction, a 2×2 k-mesh shifted off Γ and 0.03 eV of Gaussian smearing, from which the energies are extrapolated to none. r²SCAN+rVV10 (cutoff 510 eV) chose the structures. PBEsol (420 eV) and rev-vdW-DF2 (420 eV) relaxed those again wherever they give a value, with no wider search. All are on r²SCAN+rVV10's lattice. In the DFT code each final energy had a search for lower electronic states with collinear spins, which doesn't try every magnetic order. There is no spin–orbit, zero-point or thermal term, and no vibrations were calculated. The free atom is in each method's lowest state, which needn't be the real atom's.", "search": "The learned potentials PET-MAD-S v1.6.0 and PET-OMat-S v1.0.0 (with D3) and a third one relaxed 594 random, grown and altered starts, some of them as deep as the lone adatom, and any that split or came within 4.3 Å of its periodic image was dropped. r²SCAN+rVV10 at 450 eV on a 1×1 k-mesh shifted off Γ began to relax 20 of their low structures, and went on with 9, of which 4 had the full settings. A potential also chose some of the relaxations' steps, but every structure here ends on DFT's own forces (at most 0.06 eV/Å, or 0.08 in the other relaxed methods). PBEsol's values for the lowest cluster of 2 are from another structure, which another search had chosen, and which is 0.09 eV lower in that method. rev-vdW-DF2's values for the lowest cluster of 2 are from another structure, which another search had chosen, and which is 0.08 eV lower in that method. The lone adatom was relaxed from a structure that another search had found.", "definitions": "On the learned potentials most of this metal's clusters break bonds of this surface, so flat and heaped ones aren't compared. The energies are of the lowest structure that was met by relaxing clusters onto the surface, and include any reaction, so the binding against free atoms is only a lower bound. A positive binding is a gain.", "known_errors": "This method missed our own marks against measurements. In r²SCAN+rVV10, dimers' binding on metals had a median error of 47% (0.09 eV; always guessing the measured median gives 34%), too strong in 6 of 14, with the right sign in 10 of 11 changes over 0.1 eV. Lone atoms' binding, nearly all on metals, had a median error of 26% (0.53 eV; always guessing the measured median gives 15%), too strong in 21 of 26, with the right sign in 48 of 62 changes over 0.1 eV. Whether the flat cluster of six is the lower gave the observed wetting in 50 of 59 pairs, and wrongly said 'wets' in 9 and 'does not wet' in 0, while guessing that metals alone are wetted gets 50. No nitride, silica or passivated face was among these. A search of twice the effort from another seed, on 5 random pairs of this sort, ended over 0.1 eV lower for 3 of 10 structures and as much higher for 1 (by at most 0.6 eV, or 4% of that one's binding against free atoms).", "doubts": ["Some of these results are doubtful; see the notes after them."], "energies_eV": {"binding per atom, against lone adatoms": {"r²SCAN+rVV10": 0.25, "PBEsol": 0.54, "rev-vdW-DF2": 0.35}, "energy per atom over the bulk metal": {"r²SCAN+rVV10": 0.93, "PBEsol": 0.82, "rev-vdW-DF2": 0.79}, "binding per atom, against free atoms": {"r²SCAN+rVV10": 3.95, "PBEsol": 4.83, "rev-vdW-DF2": 4.24}}, "agreement_on_the_sign": {"binding per atom, against lone adatoms": "all 3 methods agree"}, "structures_in_r²SCAN+rVV10": {"surface_cell_ang": [[12.49, 0.0], [0.0, 11.77]], "lowest": {"shape": "planar", "distances_between_neighbours_ang": [2.62, 2.73], "each_atom's_nearest_in_the_slab_ang": ["P 2.31, P 2.31, P 2.37, P 2.39", "P 2.34, P 2.36, P 2.39, P 2.55", "P 2.27, P 2.28, P 2.30"], "heights_over_the_clean_slab's_highest_atom_but_H_ang": [-2.45, -2.5, -0.73], "slab_bonds_parted": {"In–P": 5}, "largest_move_of_a_slab_atom_but_H_ang": 3.3, "bader_charge_e": 1.85, "atoms'_Hirshfeld_moments_muB": [3.0, 2.9, -2.9], "moment_of_the_cell_muB": 4.0, "highest_filled_and_lowest_empty_level_on_the_mesh_from_the_vacuum_eV": [-4.55, -3.99], "binding_within_the_cluster_lifted_off_and_frozen_eV": 2.75, "binding_of_that_frozen_cluster_to_the_slab_eV": 9.1, "distance_to_its_periodic_image_ang": 9.2, "atoms_from_its_middle_ang": ["Fe -0.71 -1.84 -0.56", "Fe -0.67 0.77 -0.61", "Fe 1.38 1.07 1.17"], "nearest_slab_atoms_ang": ["P -0.60 2.17 1.28", "P 3.19 2.36 1.70", "P 1.23 -0.61 -0.40", "P -2.63 -0.57 -0.42", "P -0.71 -3.28 -2.44", "P -0.73 -3.05 1.51", "P -0.72 2.49 -2.50", "In 3.19 -0.38 2.83", "In -0.43 -0.57 2.65", "In 1.45 1.03 -2.50", "In -2.89 1.00 -2.48", "In -0.71 4.05 -0.41", "In -2.89 0.91 1.83"]}}, "lone_adatom": {"binding_against_the_free_atom_eV": {"r²SCAN+rVV10": 3.7, "PBEsol": 4.29, "rev-vdW-DF2": 3.89}, "in_r²SCAN+rVV10": {"each_atom's_nearest_in_the_slab_ang": ["P 2.37, P 2.38, P 2.38, P 2.39"], "heights_over_the_clean_slab's_highest_atom_but_H_ang": [-2.35], "slab_bonds_parted": {"In–P": 2}, "largest_move_of_a_slab_atom_but_H_ang": 3.48, "bader_charge_e": 0.82, "atoms'_Hirshfeld_moments_muB": [3.3], "moment_of_the_cell_muB": 4.0, "highest_filled_and_lowest_empty_level_on_the_mesh_from_the_vacuum_eV": [-4.69, -3.83]}}, "free_atom's_unpaired_electrons": {"r²SCAN+rVV10": 4.0, "PBEsol": 4.0, "rev-vdW-DF2": 4.0, "HSE06+D3(BJ)": 4.0}, "bulk_metal_cohesive_energy_eV": {"r²SCAN+rVV10": 4.88, "PBEsol": 5.66, "rev-vdW-DF2": 5.03}, "clean_slab_in_r²SCAN+rVV10": {"band_edges_from_the_vacuum_on_a_2x2_mesh_through_Gamma_eV": [-5.41, -4.07]}, "other_runs": "Those of the lone adatom, the clean slab and the other references are in this pair's record of two atoms, and each smaller cluster's in its own.", "notes_on_the_results": {"doubts": ["The lone adatom lies 2.4 Å below the slab's highest atom but H, and so in the surface or a hollow of it.", "An atom of the lowest cluster of 2 lies 2.5 Å below the slab's highest atom but H, and so in the surface or a hollow of it.", "An atom of the lowest cluster lies 2.5 Å below the slab's highest atom but H, and so in the surface or a hollow of it.", "On the learned potentials, bonds of the slab parted under 53% of the clusters of four that were let down on it. Such structures are many, so a lower one may well have been missed, for the lone adatom too."]}, "run_times": ["relaxations with a learned potential, and not DFT, 2 runs (63 atoms): 13 to 18 s each on one shared H100.", "search for a cluster's structures on the learned potential PET-MAD-S v1.6.0 (63 atoms): 911 s on 8 vCPUs (AMD EPYC).", "search for a cluster's structures on the learned potential PET-OMat-S v1.0.0 (63 atoms): 400 s on 8 vCPUs (Intel Xeon).", "r²SCAN+rVV10 points of a first look at a cluster, in the DFT code, 2 runs (63 atoms): 12 to 15 s each on one H100.", "r²SCAN+rVV10 points of a first look at a cluster (first steps chosen on PET-MAD-S v1.6.0, corrected to them), in the DFT code, 9 runs (63 atoms): 20 to 39 s each on one H100.", "r²SCAN+rVV10 points of a first look at a cluster (first steps chosen on PET-OMat-S v1.0.0, corrected to them), in the DFT code, 9 runs (63 atoms): 16 to 31 s each on one H100.", "r²SCAN+rVV10 points that relax a cluster, in the DFT code, 2 runs (63 atoms): 9 to 11 s each on one H100.", "r²SCAN+rVV10 points that relax a cluster (first steps chosen on PET-OMat-S v1.0.0, corrected to them), in the DFT code, 5 runs (63 atoms): 19 to 35 s each on one H100.", "r²SCAN+rVV10 points that relax a cluster, with the search for lower states, in the DFT code, 2 runs (63 atoms): 35 to 91 s each on one H100.", "search for a cluster's structures at the lone adatom's depth, on the learned potential PET-MAD-S v1.6.0, 3 runs (63 atoms): 105 to 188 s each on 16 vCPUs (AMD EPYC, Intel Xeon).", "search for a cluster's structures at the lone adatom's depth, on the learned potential PET-OMat-S v1.0.0, 3 runs (63 atoms): 114 to 160 s each on 16 vCPUs (AMD EPYC, Intel Xeon).", "r²SCAN+rVV10 points that relax a cluster (first steps chosen on PET-MAD-S v1.6.0, corrected to them), in the DFT code, 2 runs (63 atoms): 35 to 44 s each on one H100.", "r²SCAN+rVV10 points that relax a cluster, with the search for lower states (first steps chosen on PET-OMat-S v1.0.0, corrected to them), in the DFT code, 3 runs (63 atoms): 86 to 106 s each on one H100.", "PBEsol points that relax a cluster, with the search for lower states (first steps chosen on PET-OMat-S v1.0.0, corrected to them), in the DFT code (63 atoms): 39 s on one H100.", "rev-vdW-DF2 points that relax a cluster, with the search for lower states (first steps chosen on PET-OMat-S v1.0.0, corrected to them), in the DFT code (63 atoms): 44 s on one H100.", "r²SCAN+rVV10 single points of a cluster lifted off its slab, with the search for lower states, in the DFT code (3 atoms): 24 s on one H100."]}